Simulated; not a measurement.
{"material": "Pmc2₁ AlGaN₂(100) [wurtzite (11-20)] on R-3m Sr₃V₂O₈(01-12)", "family": "junctions of semiconductors and insulators", "design": {"substrate": "Sr3V2O8", "film": "AlGaN2", "fit": 1}, "method": "One abrupt interface between two stoichiometric slabs in vacuum, at 0 K, with the film strained to the substrate. Indices are on the axes of each space group's standard setting. Each crystal was relaxed beforehand in r²SCAN+rVV10 in VASP. The learned potential PET-MAD ranked its faces and endings, and with D3 chose the arrangement, and but for magnetic metals and some other magnets set the film's thinning and inner displacements and each slab's far face, which DFT holds as they are. r²SCAN+rVV10 in our DFT code (PAW, 480 eV, dipole correction) relaxed up to 6 Å on each side of the interface, and the same atoms of each slab alone, for up to three pairs of endings. The values are those of the pair with the highest work of separation less the cost of its two cuts, which is the potential's less what the bare slabs gain in DFT. Band edges are those of the unstrained bulk crystals in HSE06, plus any spin–orbit shift from r²SCAN in VASP, lined up by the atoms' potentials in each slab's middle, and followed to the interface along any field there.", "check_against_measurements": {"summary": "The valence offsets were compared with published measurements on 103 pairs, whatever face was measured, and the conduction offsets on 40, many of them derived from measured gaps. They were 0.91 and 0.93 eV off (root mean square). Half of the valence offsets were within 0.38 eV, but 19 missed by over 1 eV, and the worst by 3.9 eV. Sorted afterwards, those with a face that is said to be made neutral by a partly filled plane, or with a warning of a field, did no better than predicting no change, and those with a gap of over 6 eV were about 1.2 eV off. The work and the dipole are unchecked. About a fifth of the library was added after this comparison: most of its magnets, ordered alloys and semimetals, every crystal of over 24 atoms, and those with Pr, Nd or a noble gas.", "properties": {"valence offset": {"bar": "missed, with a mean error in a change of 0.92 eV, against a bar of 0.35 and 1.76 for predicting no change", "least_change_taken_as_resolved": "0.95 eV"}, "conduction offset": {"bar": "missed, with a mean error in a change of 0.70 eV, against a bar of 0.35 and 1.42 for predicting no change", "least_change_taken_as_resolved": "0.95 eV"}}}, "known_limit": "Our DFT code often warns that a k-mesh, which is shifted off Γ, lacks the crystal's symmetry. For 107 bulk crystals with that warning, the HSE06 gaps were within 0.1 eV of VASP's. Its effect on the slabs is untested.", "warnings": ["Under this face, AlGaN₂'s ordered cell has planes with unlike shares of Ga and Al, where a random alloy's are alike. So its bare levels and the values belong to this ordering and ending, and needn't be the alloy's.", "AlGaN₂ is a small ordered cell, which stands for a crystal whose mixed atoms are usually disordered. Its gap and band edges may differ from a random one's by a few tenths of an eV.", "Nothing tests how far the two crystals would react in time, or whether this interface could be grown. Other faces, endings or oxygen contents can give very different values."], "caution": "Some of these results are doubtful; see the notes after them.", "substrate": {"formula": "Sr3V2O8", "space_group": "R-3m", "lattice_lengths_A": [5.579, 5.579, 20.135], "face": "(01-12)", "cells_in_the_ending": 1, "outer_planes_before_relaxing": "SrO, O at 0.5 Å, V at 1.2 Å, SrO₂ at 1.9 Å", "on_the_relaxed_bare_face": "each element's outermost atom lies at a depth of 0.0 Å for O, 0.7 Å for Sr and 1.2 Å for V", "hse06_gap_eV": 5.23, "r2scan_rvv10_gap_without_spin_orbit_coupling_eV": 4.06, "spin_orbit_coupling_included": true, "bare_ionisation_energy_eV": 7.27, "bare_electron_affinity_eV": 2.04}, "film": {"formula": "AlGaN2", "space_group": "Pmc2_1", "lattice_lengths_A": [3.141, 5.435, 5.088], "face": "(100)", "cells_in_the_ending": 1, "outer_planes_before_relaxing": "Al₂N₂, Ga₂N₂ at 1.6 Å", "on_the_relaxed_bare_face": "each element's outermost atom lies at a depth of 0.0 Å for N, 0.2 Å for Al and 1.5 Å for Ga", "note": "The lattice lengths are the unstrained crystal's, and the bare levels the strained film's.", "hse06_gap_eV": 4.39, "r2scan_rvv10_gap_without_spin_orbit_coupling_eV": 3.55, "spin_orbit_coupling_included": true, "bare_ionisation_energy_eV": 6.67, "bare_electron_affinity_eV": 2.29}, "fit": "3 cells of AlGaN₂(100) on 2 of Sr₃V₂O₈(01-12), with [010] along [2-1-10], in 83.1 Å² and 274 atoms; the film is strained by +2.6% and −2.5% in the plane and −0.1% along its normal", "values": {"valence_offset_eV": 1.47, "conduction_offset_eV": 0.63, "work_of_separation_J_per_m2": 1.42, "shortest_distance_across_A": 1.81, "interface_dipole_eV": 0.88, "alignment": "staggered (type II), with the lower conduction edge in Sr₃V₂O₈ and the higher valence edge in AlGaN₂"}, "standard_errors": {}, "definitions": {"valence_offset_eV": "The film's valence edge less the substrate's.", "conduction_offset_eV": "The film's conduction edge less the substrate's.", "work_of_separation_J_per_m2": "The energy to part the interface into two relaxed slabs, with the film still strained.", "shortest_distance_across_A": "The shortest distance between an atom of the substrate and one of the film.", "interface_dipole_eV": "How far joining raises the film's levels against the substrate's, from where a common vacuum level puts them."}, "search": ["the learned potential PET-MAD, with D3's dispersion, relaxed 32 placings of 2 pairs of endings, and has a work of separation of 1.50 J/m² for this one", "Sr₃V₂O₈ ends, before relaxing and in one cell of its face, in SrO, O at 0.5 Å, V at 1.2 Å, SrO₂ at 1.9 Å", "AlGaN₂ ends, before relaxing and in one cell of its face, in Al₂N₂, Ga₂N₂ at 1.6 Å", "AlGaN₂'s indices are on its ordered cell's axes, and its (100) is the (11-20) face of its parent wurtzite"], "other_endings": ["in the same DFT with AlGaN₂ ending in Ga₂N₂, Al₂N₂ at 1.6 Å, which ranks 0.33 J/m² behind: valence offset +1.43 eV, conduction offset +0.59 eV, dipole +1.15 eV and work of separation 1.08 J/m², with a bare ionisation energy of 6.99 eV for AlGaN₂ and Ga–O nearest across (its joined cell's furthest atom, of O, moved 1.71 Å; less sure, for a rearranged joined cell)"], "bonding": "shortest distance across 1.81 Å (Al–O, the film's atom first); contacts within 1.17 times their covalent radii and 0.7 Å of both atoms' shortest: Al–O 4.8 per nm² at 1.81–1.83 Å, N–V 2.4 per nm² at 2.49 Å, N–Sr 4.8 per nm² at 2.52–3.02 Å, Al–Sr 2.4 per nm² at 3.19 Å", "structure": {"cell_A": [[5.579, 0.0, 0.0], [0.0, 14.889, 0.0], [0.0, 0.0, 53.76]], "symbols": "O Sr O V O O Sr O O V O Sr O O Sr O V O O Sr O O V O Sr O O Sr O V O O Sr O O V O Sr O O Sr O V O O Sr O O V O Sr O O Sr O V O O Sr O O V O Sr O O Sr O V O O Sr O O V O Sr O O Sr O V O O Sr O O V O Sr O O Sr O V O O Sr O O V O Sr O O Sr O V O O Sr O O V O Sr O O Sr O V O O Sr O O V O Sr O Ga Ga N N Al Al N N Ga Ga N N Al Al N N Ga Ga N N Al Al N N Ga Ga N N Al Al N N Ga Ga N N Al Al N N Ga Ga N N Al Al N N Ga Ga N N Al Al N N Ga Ga N N Al Al N N Ga Ga N N Al Al N N Ga Ga N N Al Al N N Ga Ga N N Al Al N N Ga Ga N N Al Al N N Ga Ga N N Al Al N N Ga Ga N N Al Al N N Ga Ga N N Al Al N N Ga Ga N N Al Al N N Ga Ga N N Al Al N N Ga Ga N N Al Al N N", "substrate_atoms": 130, "positions_from_the_learned_potential_A": [[2.36, 3.59, 6.77], [0.09, 2.87, 7.42], [2.17, 6.24, 7.54], [2.67, 4.71, 8.0], [4.3, 1.29, 8.81], [1.4, 1.45, 8.93], [0.25, 6.61, 9.12], [1.56, 4.33, 9.29], [4.35, 4.61, 8.55], [2.87, 1.16, 9.75], [2.74, 7.09, 10.52], [0.03, 2.87, 10.77], [2.99, 2.36, 10.97], [5.51, 5.38, 11.31], [2.81, 4.88, 11.56], [0.04, 0.68, 11.78], [5.58, 6.6, 12.51], [1.4, 3.37, 13.17], [4.18, 3.37, 13.17], [2.79, 1.17, 13.33], [4.18, 6.42, 13.49], [1.4, 6.42, 13.49], [5.58, 3.19, 14.15], [5.58, 1.66, 14.88], [2.79, 4.95, 15.09], [5.58, 4.41, 15.35], [2.79, 0.02, 15.67], [5.58, 6.93, 15.93], [2.79, 2.78, 16.13], [2.79, 1.25, 16.87], [4.18, 5.46, 17.52], [1.39, 5.46, 17.52], [5.58, 3.26, 17.68], [1.39, 1.07, 17.85], [4.18, 1.07, 17.85], [2.79, 5.28, 18.5], [2.79, 3.75, 19.24], [0.0, 7.04, 19.44], [2.79, 6.5, 19.7], [0.0, 2.11, 20.02], [2.79, 1.58, 20.28], [5.58, 4.87, 20.49], [5.58, 3.34, 21.22], [1.4, 0.1, 21.88], [4.18, 0.1, 21.88], [2.79, 5.35, 22.04], [4.18, 3.16, 22.2], [1.4, 3.16, 22.2], [5.58, 7.37, 22.86], [0.04, 5.77, 23.37], [2.8, 1.48, 23.72], [0.03, 1.08, 24.18], [2.73, 3.83, 24.72], [5.51, 3.68, 24.52], [2.98, 6.49, 24.33], [2.66, 5.35, 25.53], [4.67, 2.62, 26.71], [2.76, 0.97, 26.16], [0.48, 0.15, 26.54], [1.05, 5.48, 26.14], [3.86, 5.43, 26.76], [3.42, 1.77, 27.47], [4.31, 0.47, 28.28], [0.22, 4.31, 28.06], [1.82, 2.49, 28.03], [2.36, 11.03, 6.77], [0.09, 10.31, 7.42], [2.17, 13.69, 7.54], [2.67, 12.16, 8.0], [4.3, 8.73, 8.81], [1.4, 8.89, 8.93], [0.25, 14.06, 9.12], [1.56, 11.77, 9.29], [4.35, 12.05, 8.55], [2.87, 8.6, 9.75], [2.74, 14.54, 10.52], [0.03, 10.31, 10.77], [2.99, 9.8, 10.97], [5.51, 12.82, 11.31], [2.81, 12.32, 11.56], [0.04, 8.13, 11.78], [5.58, 14.05, 12.51], [1.4, 10.81, 13.17], [4.18, 10.81, 13.17], [2.79, 8.62, 13.33], [4.18, 13.87, 13.49], [1.4, 13.87, 13.49], [5.58, 10.63, 14.15], [5.58, 9.1, 14.88], [2.79, 12.4, 15.09], [5.58, 11.86, 15.35], [2.79, 7.47, 15.67], [5.58, 14.37, 15.93], [2.79, 10.22, 16.13], [2.79, 8.69, 16.87], [4.18, 12.9, 17.52], [1.39, 12.9, 17.52], [5.58, 10.71, 17.68], [1.39, 8.51, 17.85], [4.18, 8.51, 17.85], [2.79, 12.72, 18.5], [2.79, 11.19, 19.24], [0.0, 14.49, 19.44], [2.79, 13.95, 19.7], [0.0, 9.56, 20.02], [2.79, 9.02, 20.28], [5.58, 12.31, 20.49], [5.58, 10.78, 21.22], [1.4, 7.55, 21.88], [4.18, 7.55, 21.88], [2.79, 12.8, 22.04], [4.18, 10.6, 22.2], [1.4, 10.6, 22.2], [5.58, 14.81, 22.86], [5.54, 13.22, 23.36], [2.78, 8.93, 23.72], [5.55, 8.53, 24.18], [2.86, 11.28, 24.72], [0.07, 11.13, 24.52], [2.6, 13.94, 24.32], [2.92, 12.79, 25.53], [2.83, 8.42, 26.16], [0.91, 10.06, 26.71], [5.11, 7.59, 26.54], [1.72, 12.88, 26.75], [4.53, 12.93, 26.14], [2.17, 9.22, 27.47], [1.28, 7.91, 28.28], [5.36, 11.76, 28.06], [3.77, 9.94, 28.03], [4.83, 7.11, 46.8], [0.75, 4.62, 46.8], [4.62, 5.3, 46.99], [0.96, 2.82, 46.99], [3.69, 4.73, 45.48], [1.89, 7.21, 45.48], [3.67, 2.86, 45.46], [1.91, 5.34, 45.46], [4.65, 7.21, 43.86], [0.92, 4.73, 43.86], [4.61, 5.26, 43.88], [0.96, 2.78, 43.88], [3.71, 4.73, 42.31], [1.87, 7.21, 42.31], [3.67, 2.85, 42.31], [1.91, 5.33, 42.31], [4.65, 7.21, 40.75], [0.93, 4.74, 40.75], [4.62, 5.26, 40.75], [0.95, 2.8, 40.75], [3.71, 4.73, 39.18], [1.87, 7.22, 39.18], [3.67, 2.84, 39.18], [1.92, 5.34, 39.18], [4.65, 7.21, 37.61], [0.93, 4.74, 37.61], [4.62, 5.26, 37.61], [0.95, 2.8, 37.61], [3.71, 4.73, 36.04], [1.87, 7.22, 36.04], [3.67, 2.84, 36.04], [1.92, 5.34, 36.04], [4.65, 7.22, 34.47], [0.93, 4.73, 34.48], [4.63, 5.27, 34.49], [0.96, 2.79, 34.46], [3.7, 4.72, 32.96], [1.86, 7.22, 32.9], [3.69, 2.85, 32.88], [1.9, 5.33, 32.92], [4.63, 7.23, 31.3], [0.87, 4.74, 31.36], [4.58, 5.28, 31.38], [0.99, 2.8, 31.28], [3.38, 4.65, 30.13], [1.91, 7.17, 29.8], [3.75, 2.92, 29.74], [1.77, 5.34, 29.79], [4.83, 12.07, 46.8], [0.75, 9.59, 46.8], [4.62, 10.26, 46.99], [0.96, 7.78, 46.99], [3.69, 9.69, 45.48], [1.89, 12.17, 45.48], [3.67, 7.82, 45.46], [1.91, 10.3, 45.46], [4.65, 12.18, 43.86], [0.92, 9.7, 43.86], [4.61, 10.23, 43.88], [0.96, 7.75, 43.88], [3.71, 9.69, 42.31], [1.87, 12.18, 42.31], [3.67, 7.81, 42.31], [1.91, 10.3, 42.31], [4.65, 12.17, 40.75], [0.93, 9.7, 40.75], [4.62, 10.23, 40.75], [0.95, 7.76, 40.75], [3.71, 9.69, 39.18], [1.87, 12.18, 39.18], [3.67, 7.81, 39.18], [1.92, 10.3, 39.18], [4.65, 12.17, 37.61], [0.93, 9.7, 37.61], [4.62, 10.23, 37.61], [0.95, 7.76, 37.61], [3.71, 9.69, 36.04], [1.87, 12.18, 36.04], [3.67, 7.81, 36.04], [1.92, 10.3, 36.04], [4.66, 12.17, 34.48], [0.93, 9.69, 34.46], [4.62, 10.23, 34.46], [0.95, 7.75, 34.47], [3.7, 9.69, 32.89], [1.89, 12.17, 32.96], [3.66, 7.81, 32.92], [1.9, 10.29, 32.88], [4.72, 12.18, 31.36], [0.89, 9.68, 31.27], [4.59, 10.24, 31.28], [0.93, 7.75, 31.34], [3.57, 9.58, 29.81], [2.2, 12.09, 30.13], [3.63, 7.76, 29.82], [1.83, 10.36, 29.74], [4.83, 2.14, 46.8], [0.75, 14.55, 46.8], [4.62, 0.34, 46.99], [0.96, 12.74, 46.99], [3.69, 14.66, 45.48], [1.89, 2.25, 45.48], [3.67, 12.78, 45.46], [1.91, 0.37, 45.46], [4.65, 2.25, 43.86], [0.92, 14.66, 43.86], [4.61, 0.3, 43.88], [0.96, 12.71, 43.88], [3.71, 14.65, 42.31], [1.87, 2.25, 42.31], [3.67, 12.77, 42.31], [1.91, 0.37, 42.31], [4.65, 2.25, 40.75], [0.93, 14.67, 40.75], [4.62, 0.3, 40.75], [0.95, 12.72, 40.75], [3.71, 14.65, 39.18], [1.87, 2.25, 39.18], [3.67, 12.77, 39.18], [1.92, 0.37, 39.18], [4.65, 2.25, 37.61], [0.93, 14.67, 37.61], [4.62, 0.3, 37.61], [0.95, 12.72, 37.61], [3.71, 14.65, 36.04], [1.87, 2.25, 36.04], [3.67, 12.77, 36.04], [1.92, 0.37, 36.04], [4.65, 2.25, 34.46], [0.94, 14.67, 34.47], [4.63, 0.3, 34.48], [0.96, 12.72, 34.49], [3.73, 14.67, 32.9], [1.89, 2.24, 32.89], [3.69, 12.77, 32.92], [1.92, 0.37, 32.92], [4.7, 2.24, 31.27], [0.96, 14.68, 31.3], [4.66, 0.31, 31.34], [1.0, 12.72, 31.38], [3.68, 14.62, 29.81], [2.01, 2.13, 29.81], [3.82, 12.79, 29.79], [1.95, 0.32, 29.82]], "relaxed_positions_A": [[2.36, 3.59, 6.77], [0.09, 2.87, 7.42], [2.17, 6.24, 7.54], [2.67, 4.71, 8.0], [4.3, 1.29, 8.81], [1.4, 1.45, 8.93], [0.25, 6.61, 9.12], [1.56, 4.33, 9.29], [4.35, 4.61, 8.55], [2.87, 1.16, 9.75], [2.74, 7.09, 10.52], [0.03, 2.87, 10.77], [2.99, 2.36, 10.97], [5.51, 5.38, 11.31], [2.81, 4.88, 11.56], [0.04, 0.68, 11.78], [5.58, 6.6, 12.51], [1.4, 3.37, 13.17], [4.18, 3.37, 13.17], [2.79, 1.17, 13.33], [4.18, 6.42, 13.49], [1.4, 6.42, 13.49], [5.58, 3.19, 14.15], [5.58, 1.66, 14.88], [2.79, 4.95, 15.09], [5.58, 4.41, 15.35], [2.79, 0.02, 15.67], [5.58, 6.93, 15.93], [2.79, 2.78, 16.13], [2.79, 1.25, 16.87], [4.18, 5.46, 17.52], [1.39, 5.46, 17.52], [5.58, 3.26, 17.68], [1.39, 1.07, 17.85], [4.18, 1.07, 17.85], [2.79, 5.28, 18.5], [2.79, 3.75, 19.24], [0.0, 7.04, 19.44], [2.79, 6.5, 19.7], [0.0, 2.11, 20.02], [2.79, 1.58, 20.28], [5.58, 4.87, 20.49], [5.58, 3.34, 21.22], [1.4, 0.1, 21.88], [4.18, 0.1, 21.88], [2.79, 5.35, 22.04], [4.18, 3.16, 22.2], [1.4, 3.16, 22.2], [5.58, 7.37, 22.86], [0.04, 5.77, 23.36], [2.8, 1.49, 23.73], [0.03, 1.09, 24.18], [2.74, 3.84, 24.7], [5.5, 3.69, 24.54], [2.96, 6.51, 24.31], [2.66, 5.36, 25.52], [4.67, 2.64, 26.73], [2.76, 1.01, 26.17], [0.48, 0.18, 26.55], [1.04, 5.48, 26.12], [3.85, 5.46, 26.74], [3.43, 1.79, 27.5], [4.31, 0.46, 28.27], [0.22, 4.34, 28.07], [1.79, 2.5, 28.03], [2.36, 11.03, 6.77], [0.09, 10.31, 7.42], [2.17, 13.69, 7.54], [2.67, 12.16, 8.0], [4.3, 8.73, 8.81], [1.4, 8.89, 8.93], [0.25, 14.06, 9.12], [1.56, 11.77, 9.29], [4.35, 12.05, 8.55], [2.87, 8.6, 9.75], [2.74, 14.54, 10.52], [0.03, 10.31, 10.77], [2.99, 9.8, 10.97], [5.51, 12.82, 11.31], [2.81, 12.32, 11.56], [0.04, 8.13, 11.78], [5.58, 14.05, 12.51], [1.4, 10.81, 13.17], [4.18, 10.81, 13.17], [2.79, 8.62, 13.33], [4.18, 13.87, 13.49], [1.4, 13.87, 13.49], [5.58, 10.63, 14.15], [5.58, 9.1, 14.88], [2.79, 12.4, 15.09], [5.58, 11.86, 15.35], [2.79, 7.47, 15.67], [5.58, 14.37, 15.93], [2.79, 10.22, 16.13], [2.79, 8.69, 16.87], [4.18, 12.9, 17.52], [1.39, 12.9, 17.52], [5.58, 10.71, 17.68], [1.39, 8.51, 17.85], [4.18, 8.51, 17.85], [2.79, 12.72, 18.5], [2.79, 11.19, 19.24], [0.0, 14.49, 19.44], [2.79, 13.95, 19.7], [0.0, 9.56, 20.02], [2.79, 9.02, 20.28], [5.58, 12.31, 20.49], [5.58, 10.78, 21.22], [1.4, 7.55, 21.88], [4.18, 7.55, 21.88], [2.79, 12.8, 22.04], [4.18, 10.6, 22.2], [1.4, 10.6, 22.2], [5.58, 14.81, 22.86], [5.54, 13.22, 23.36], [2.78, 8.93, 23.73], [5.55, 8.53, 24.18], [2.84, 11.29, 24.7], [0.08, 11.14, 24.54], [2.62, 13.95, 24.31], [2.93, 12.81, 25.52], [2.82, 8.45, 26.17], [0.91, 10.08, 26.73], [5.1, 7.62, 26.55], [1.73, 12.91, 26.74], [4.54, 12.93, 26.12], [2.16, 9.23, 27.5], [1.27, 7.9, 28.27], [5.36, 11.79, 28.07], [3.79, 9.94, 28.03], [4.82, 7.08, 46.8], [0.75, 4.6, 46.8], [4.61, 5.27, 46.99], [0.96, 2.79, 46.98], [3.69, 4.7, 45.48], [1.89, 7.18, 45.48], [3.67, 2.83, 45.46], [1.91, 5.31, 45.46], [4.65, 7.19, 43.86], [0.92, 4.7, 43.86], [4.61, 5.24, 43.88], [0.96, 2.76, 43.88], [3.71, 4.7, 42.31], [1.87, 7.18, 42.31], [3.66, 2.82, 42.31], [1.91, 5.31, 42.31], [4.65, 7.18, 40.74], [0.93, 4.71, 40.75], [4.62, 5.24, 40.75], [0.95, 2.77, 40.74], [3.71, 4.7, 39.18], [1.87, 7.19, 39.18], [3.67, 2.82, 39.18], [1.92, 5.31, 39.18], [4.65, 7.18, 37.61], [0.93, 4.71, 37.61], [4.62, 5.24, 37.61], [0.95, 2.77, 37.61], [3.71, 4.7, 36.04], [1.87, 7.19, 36.04], [3.67, 2.82, 36.04], [1.92, 5.31, 36.04], [4.65, 7.19, 34.47], [0.93, 4.7, 34.48], [4.63, 5.24, 34.48], [0.96, 2.76, 34.46], [3.69, 4.7, 32.96], [1.86, 7.19, 32.89], [3.68, 2.82, 32.87], [1.89, 5.3, 32.91], [4.63, 7.2, 31.29], [0.86, 4.71, 31.37], [4.57, 5.24, 31.36], [0.98, 2.77, 31.28], [3.37, 4.61, 30.11], [1.92, 7.16, 29.79], [3.74, 2.88, 29.71], [1.77, 5.32, 29.79], [4.82, 12.04, 46.8], [0.75, 9.56, 46.8], [4.61, 10.23, 46.99], [0.96, 7.75, 46.98], [3.69, 9.67, 45.48], [1.89, 12.15, 45.48], [3.67, 7.79, 45.46], [1.91, 10.27, 45.46], [4.65, 12.15, 43.86], [0.92, 9.67, 43.86], [4.61, 10.2, 43.88], [0.96, 7.72, 43.88], [3.71, 9.66, 42.31], [1.87, 12.15, 42.31], [3.66, 7.78, 42.31], [1.91, 10.27, 42.31], [4.65, 12.15, 40.74], [0.93, 9.68, 40.75], [4.62, 10.2, 40.75], [0.95, 7.73, 40.74], [3.71, 9.66, 39.18], [1.87, 12.15, 39.18], [3.67, 7.78, 39.18], [1.92, 10.27, 39.18], [4.65, 12.15, 37.61], [0.93, 9.68, 37.61], [4.62, 10.2, 37.61], [0.95, 7.73, 37.61], [3.71, 9.66, 36.04], [1.87, 12.15, 36.04], [3.67, 7.78, 36.04], [1.92, 10.27, 36.04], [4.66, 12.14, 34.48], [0.93, 9.66, 34.46], [4.63, 10.2, 34.46], [0.95, 7.72, 34.47], [3.7, 9.65, 32.89], [1.89, 12.14, 32.96], [3.66, 7.78, 32.91], [1.9, 10.26, 32.87], [4.72, 12.15, 31.37], [0.9, 9.65, 31.26], [4.6, 10.21, 31.28], [0.93, 7.72, 31.33], [3.6, 9.55, 29.8], [2.21, 12.05, 30.11], [3.65, 7.74, 29.8], [1.84, 10.32, 29.71], [4.82, 2.12, 46.8], [0.75, 14.52, 46.8], [4.61, 0.31, 46.99], [0.96, 12.72, 46.98], [3.69, 14.63, 45.48], [1.89, 2.22, 45.48], [3.67, 12.76, 45.46], [1.91, 0.35, 45.46], [4.65, 2.22, 43.86], [0.92, 14.63, 43.86], [4.61, 0.27, 43.88], [0.96, 12.68, 43.88], [3.71, 14.63, 42.31], [1.87, 2.22, 42.31], [3.66, 12.75, 42.31], [1.91, 0.34, 42.31], [4.65, 2.22, 40.74], [0.93, 14.64, 40.75], [4.62, 0.27, 40.75], [0.95, 12.69, 40.74], [3.71, 14.62, 39.18], [1.87, 2.23, 39.18], [3.67, 12.74, 39.18], [1.92, 0.35, 39.18], [4.65, 2.22, 37.61], [0.93, 14.64, 37.61], [4.62, 0.27, 37.61], [0.95, 12.69, 37.61], [3.71, 14.62, 36.04], [1.87, 2.23, 36.04], [3.67, 12.74, 36.04], [1.92, 0.35, 36.04], [4.65, 2.22, 34.46], [0.94, 14.64, 34.47], [4.63, 0.28, 34.47], [0.95, 12.69, 34.48], [3.72, 14.64, 32.89], [1.88, 2.21, 32.89], [3.69, 12.75, 32.91], [1.92, 0.34, 32.91], [4.69, 2.2, 31.26], [0.96, 14.64, 31.29], [4.65, 0.27, 31.33], [1.01, 12.69, 31.36], [3.67, 14.6, 29.79], [1.99, 2.11, 29.8], [3.81, 12.77, 29.79], [1.94, 0.29, 29.8]], "largest_force_eV_per_A": 0.05}, "notes_on_the_results": {"warnings": ["The joined cell has rearranged, moving an atom of O in Sr₃V₂O₈ by 1.8 Å, and another search could end elsewhere."]}, "run_times": ["structure search with the learned potential PET-MAD and D3 (274 atoms): 815 s on 16 vCPUs (Intel Xeon).", "r²SCAN+rVV10 potentials and edges of a bulk crystal in our DFT code, 2 runs (8 to 13 atoms): 5 to 11 s each on 16 vCPUs (AMD EPYC).", "HSE06 band edges of a bulk crystal in our DFT code, 2 runs (8 to 13 atoms): 7 to 22 s each on 16 vCPUs (AMD EPYC).", "r²SCAN+rVV10 relaxation of a slab in our DFT code, 5 runs (130 to 274 atoms): 148 to 2,266 s each on 16 vCPUs (Intel Xeon).", "r²SCAN+rVV10 single point of a slab in our DFT code, 5 runs (130 to 274 atoms): 51 to 718 s each on 16 vCPUs (AMD EPYC, Intel Xeon)."]}